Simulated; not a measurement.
{"formula": "Fr3BiF7", "space_group": "Cm", "property": "magnetic ground state among collinear orders", "method": {"name": "r²SCAN", "program": "dft", "known_error": "On insulators without a U in our tests, it told rightly whether a magnet has a net moment or is an antiferromagnet in 124 of 135, missed measured ordered moments by 0.4 μB on average, and gave an order to 9 of 22 that really have none."}, "notes": ["The moments are spins alone, and a site's is that within a sphere whose radius is about 0.4 of its atom's shortest bond.", "A label such as Fr1 counts that element's sites, in the structure's order.", "The values leave out spin–orbit coupling.", "Nearly all the compounds of Fr from which the hull is built are copies of like elements' compounds, so a missing competing phase is likelier than usual."], "caution": "Some of these results are doubtful; see the notes after them.", "structure": {"cell": {"a": 10.111, "b": 9.427, "c": 7.48, "beta": 131.19}, "sites": [["Fr", "2a", 0, 0, 0], ["Fr", "4b", 0.0105, 0.2612, 0.5487], ["Bi", "2a", 0.5448, 0, 0.0937], ["F", "2a", 0.3676, 0, 0.1656], ["F", "2a", 0.7071, 0, 0.9995], ["F", "2a", 0.8048, 0, 0.4731], ["F", "4b", 0.1068, 0.2804, 0.2345], ["F", "4b", 0.3707, 0.1413, 0.7904]], "relaxed_in": "r²SCAN", "starting_structure": "a guess, made by putting other elements into another crystal's structure, with its cell estimated from like compounds, by learned potentials and a fit to DFT's volumes"}, "values": {"magnetic_order": "antiferromagnetic", "kind_of_order_is_decided_in_this_method": true, "net_moment_μB_per_formula_unit": 0.0, "site_moments_μB": {"Fr1": [0.01, -0.01], "Bi": [0.15, -0.15], "F1": [0.1, -0.1], "F2": [0.1, -0.1], "F3": [0.1, -0.1], "F4": [0.11, -0.11], "F5": [0.1, -0.1]}, "list_of_orders": [{"order": "spins opposed in half of the F4–F5 pairs at 3.39 Å, half of the F1–F4 pairs at 4.00 Å and none of the F1–F3 pairs at 4.52 Å", "energy_meV_per_magnetic_atom": -0.6}, {"order": "spins opposed in half of the F4–F5 pairs at 3.39 Å, half of the F1–F4 pairs at 4.00 Å and all of the F1–F3 pairs at 4.52 Å", "energy_meV_per_magnetic_atom": -0.6}, {"order": "the ground state's order (spins opposed in all of the F4–F5 pairs at 3.39 Å, none of the F1–F4 pairs at 4.00 Å and all of the F1–F3 pairs at 4.52 Å)", "energy_meV_per_magnetic_atom": -0.5}, {"order": "parallel spins", "energy_meV_per_magnetic_atom": 0}]}, "ground_state": {"method": "r²SCAN", "program": "dft", "energy_above_hull_meV_per_atom": 38}, "notes_on_the_results": {"notes": ["By their coarse meshes of k-points, the list's energies can be several meV off.", "Spins are parallel out to 3.28 Å, and opposed in all of the F4–F5 pairs at 3.39 Å and in all of the F3–F5 pairs at 3.93 Å. Each spin is spread over several atoms or lies between them. The spin density's absolute value adds up to 1.10 μB per formula unit, and the moments within atomic spheres, without their signs, to 0.88. The state that counts as parallel spins has a net moment of 1.00 μB per formula unit.", "This is the lowest state found from 11 collinear starts. The list's distances and energies, per Bi or F atom, are from rougher runs with fewer k-points, on the structure relaxed from parallel spins. With the full k-points, and relaxed only where that promised a gain, this state lies 0.5 meV per Bi or F atom below parallel spins. Relaxing this order promised next to no gain, so its structure is the one to which the parallel start relaxed. The list leaves out the starts that lost their opposed spins, or that were compared only on other k-points, and some higher states. With the full k-points, the start that is lowest in the list ends 0.1 meV per Bi or F atom above this order, before either is relaxed.", "In r²SCAN, a gap as narrow as this crystal's is often half the real one, or less.", "By the formula's charges, its Bi has a partly filled s shell, so in the real crystal those ions may split into two valences, and have no moments. In our tests the lowest forms of BaBiO₃, SrBiO₃ and BiO₂ had two Bi sites and no moments.", "Another opposed order of its spins, which wasn't relaxed, may lie as low, and would have somewhat different moments and bands."]}}